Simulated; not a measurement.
{"series": "Local modes of N_O–N_O in α-Al₂O₃, by charge", "what_changes": "the charge", "about": "These values are gathered from the members' own records, and the series may have further members that aren't given here. A pair of members is compared in the methods that have both. The methods disagree on it if two put it in opposite orders, each by more than any stated margin, and it's otherwise too close to tell if one is within that margin. Signs are counted likewise. A percentage is null where the mean size is within the margin. Agreement between methods doesn't show that they're right.", "quantities": [{"quantity": "the harmonic wavenumber of the highest local vibrational mode of the defect's light atoms and their neighbours, in cm⁻¹", "methods_and_checks": ["Plane-wave PAW DFT in VASP, by finite displacements, in cells of 64 to 224 sites. Each method relaxes the defect itself, on one fixed lattice. A mode counts as local only outside the host's phonon bands, so a defect with none may still vibrate faster than one whose mode lies in a gap between them. Another method's value is for the mode that is highest in r²SCAN, though it may not be that method's own highest. It's r²SCAN's value times their ratio, which may be from a smaller cell or fewer k-points. A small v is a vacancy. For modes of heavier atoms, r²SCAN passed a check against 45 measured lines in semiconductors, with none in an oxide. It found no mode for one. Its harmonic values of the rest were 2.0% off on average and 9% at worst, and its changes between defects in one host were 8% off, with the right sign in 269 of the 270 that were over 3%. HSE06 was about 2% off, and PBEsol and RPBE 3 to 4% too low."], "members": [{"member": "0", "note": "In r²SCAN it lies 3% above the host's phonon bands, but so near them that the longest longitudinal optical waves, which the cell lacks, may reach it. The light atom with the largest share is N (48%), which is nearest to N at 1.71 Å and Al at 1.81 Å.", "r²SCAN": 905.0, "HSE06": 910.0, "PBEsol": 891.0, "RPBE": 898.0}, {"member": "+1", "note": "In r²SCAN it lies 10% above the host's phonon bands. The light atom with the largest share is N (49%), which is nearest to N at 1.45 Å and Al at 1.92 Å.", "r²SCAN": 966.0, "HSE06": 1053.0, "PBEsol": 989.0, "RPBE": 956.0}, {"member": "+2", "note": "In r²SCAN it lies 54% above the host's phonon bands. The light atom with the largest share is N (50%), which is nearest to N at 1.29 Å and Al at 1.99 Å.", "r²SCAN": 1350.0, "HSE06": 1452.0, "PBEsol": 1346.0, "RPBE": 1311.0}], "agreement": {"margin": 10.0, "all methods": {"on_each_member's_sign": {"agree": 3, "disagree": 0}, "on_each_pair's_order": {"agree": 3, "disagree": 0}}, "HSE06 against r²SCAN": {"on_each_member's_sign": {"agree": 3, "disagree": 0}, "on_each_pair's_order": {"agree": 3, "disagree": 0}, "mean_difference": 64.7, "mean_absolute_difference_as_percent_of_the_mean_size": 6.0, "mean_absolute_difference_in_changes_between_members_as_percent_of_their_mean_size": 21.8}, "PBEsol against r²SCAN": {"on_each_member's_sign": {"agree": 3, "disagree": 0}, "on_each_pair's_order": {"agree": 3, "disagree": 0}, "mean_difference": 1.67, "mean_absolute_difference_as_percent_of_the_mean_size": 1.3, "mean_absolute_difference_in_changes_between_members_as_percent_of_their_mean_size": 8.3}, "RPBE against r²SCAN": {"on_each_member's_sign": {"agree": 3, "disagree": 0}, "on_each_pair's_order": {"agree": 3, "disagree": 0}, "mean_difference": -18.7, "mean_absolute_difference_as_percent_of_the_mean_size": 1.7, "mean_absolute_difference_in_changes_between_members_as_percent_of_their_mean_size": 7.2}}}]}